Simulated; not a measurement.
{"reaction": "WH3Cl2 + SiH4 → WH4Cl + SiH3Cl", "what": "Exchange of ligands in the gas: Cl on W changes places with H on the Si of SiH4.", "about": "One reaction of two uncharged molecules in the gas. The first is a precursor for atomic layer or chemical vapour deposition, a fragment of one or the product of its earlier exchanges, and the other a co-reactant, etchant, by-product or radical that it may meet. Such reactions run where doses overlap, and are only analogues of those on a surface. The reaction was listed by rule, so the same pair may react faster in another way, and its molecules may never have been made. Each is taken as a monomer, though some, such as BH3 and many of Al's, dimerise. Formulas show which atoms are joined, and no multiple bonds.", "method": {"program": "PySCF 2.15.1, in Gaussian basis sets with density fitting. Elements beyond Kr have scalar-relativistic core potentials, and lighter ones no relativity.", "search": "The learned potential OrbMol-v2 searched each molecule's shapes, conformers and spins. It sought the path from random guesses with the bonds half made, and by drawing the free molecules together, and followed each saddle down on both sides. Isomers of one complex are taken to interconvert freely.", "structures": "The lowest few forms of each molecule and the lowest path's saddles were relaxed in ωB97X-D3(BJ), in def2-TZVP with def2-SVP on C and H. So were that path's intermediates, and the reactants' complex and the deepest one where the potential binds them by over 34 kJ/mol, in one whole spin. That functional also gave the harmonic vibrations (by finite differences), the dipoles, the Mayer bond orders and the Hirshfeld charges, whose free atoms are spherical, spin-restricted Hartree–Fock ones.", "energies": "Single points on those structures in def2-TZVPD, with no counterpoise correction. ωB97M-V is the main method, and each molecule has the spin that is lowest in it. Open shells are unrestricted, and so is a singlet saddle, pair's complex or molecule with a partly filled d shell, where ωB97X-D3(BJ) finds that lower. Those states were tested for stability only in that functional, from which the others start. The d⁰ molecules of Cr, Ru and Os were tested too, unless a doubt says otherwise, but are taken as open shells only where all four functionals prefer that by 8 kJ/mol or more, since exact exchange favours it. Other singlet molecules are restricted and untested. r²SCAN has no exact exchange, and usually puts barriers too low. Spin–orbit coupling is left out, but for the levels of free O, OH and halogen atoms, which are from separate first-order PBE0 runs in our DFT code.", "CCSD(T)": "On restricted Hartree–Fock orbitals with a frozen core, in def2-TZVPP, plus MP2's change on going to def2-QZVPP. It isn't extrapolated to a complete basis. Transition metals' outer s and p shells, and the d shells of Ga to Br and In to I, are correlated in these valence bases with no counterpoise correction, which overbinds their saddles and complexes (by up to 26 kJ/mol, or 39%, in a few tests in MP2).", "thermal_terms": "Ideal gases at 1 bar, of rigid rotors with unscaled harmonic vibrations, each in one conformer. The entropy of modes under about 100 cm⁻¹ is damped by Grimme's formula. All the methods share these terms.", "rates": "Transition-state theory from the free reactants over each saddle, with Eckart's tunnelling. That is in series with their meeting, as hard spheres 5 Å across, and with the products' parting, by detailed balance with such a meeting (or for a single product, with its falling apart at kT/h). They're forward rates, in the limit of high pressure, with any complex in a steady state. An error of 10 kJ/mol changes one eightfold at 300 °C. The shared entropies' error can be tenfold too, and isn't in the spread."}, "known_errors": ["Against measurements on small molecules, ωB97M-V missed three of our five marks. Its reaction enthalpies are off by 7 kJ/mol on average (8%) in 27 cases with no transition metal, which passed, and by 20 (24%) in 14 with one, which missed. Its 16 rates of abstraction are off threefold on average, which passed. Its 12 other rates are off twentyfold, and their changes between like cases by 106%, which missed. The worst are its only two of transition metals: Ti(NMe2)4 with NH3 is ten million times too slow, for no known reason, and Fe(CO)4 with H2, which changes spin, 20,000 times too fast. Its 20 activation energies are off by 7 kJ/mol (42%), which missed. In that order CCSD(T), which lacks that Ti case, is off by 6%, 16%, elevenfold, eightfold and 21%. Four more cases have no calculated rate. Nearly all the rates are of silanes and germanes, and none is of Mo, W, Ru, Rh or Ir, nor of an exchange between centres, a silylation, an addition to an oxo or a transfer of O.", "In 47 random cases with a rate, most of them small, a separate search from other random starts gave one over ten times higher in 1 (2%), by 300,000 times, and over ten times lower in 2.", "DFT refines only the potential's lowest saddle for a stage, unless that fails. "], "molecules": {"WH3Cl2": {"spin": "doublet", "reacting_bonds": ["W–Cl 2.24 Å, order 1.19"], "charges_e": ["W +0.41"], "dipole_D": 0.07, "symmetry_number": 2}, "SiH4": {"spin": "singlet", "reacting_bonds": ["Si–H 1.48 Å, order 0.96"], "charges_e": ["Si +0.29"], "dipole_D": 0.0, "symmetry_number": 12}, "WH4Cl": {"spin": "doublet", "reacting_bonds": ["W–H 1.70 Å, order 0.98"], "charges_e": ["W +0.42"], "dipole_D": 0.67, "symmetry_number": 1}, "SiH3Cl": {"spin": "singlet", "reacting_bonds": ["Si–Cl 2.05 Å, order 1.13"], "charges_e": ["Si +0.34"], "dipole_D": 1.34, "symmetry_number": 3}}, "reaction_enthalpy_at_298_K_kJ_mol": {"ωB97M-V": 62.6, "PW6B95-D3(BJ)": 69.6, "PBE0-D3(BJ)": 66.8, "r²SCAN-D4": 69.4, "CCSD(T)": 69.3, "range": "7.0 kJ/mol, 10% of their mean size", "signs": "agree"}, "of_which_zero_point_kJ_mol": -0.5, "reaction_entropy_at_298_K_J_mol_K": 18.4, "ωB97M-V_reaction_free_energy_at_1_bar_kJ_mol": {"100 °C": 55.5, "200 °C": 53.4, "300 °C": 51.2, "400 °C": 49.0}, "paths": [{"whole_spin": "doublet", "tries": 192, "path": "The lowest that one search found. A lower one may exist.", "another_search": "Those tries were in two searches, and the other's path is 0.2 powers of ten slower at 300 °C in ωB97M-V.", "stages": [{"saddle_between": "the reactants' complex and the products' complex, by descents in DFT", "imaginary_mode_cm-1": "21i", "enthalpy_over_the_free_reactants_at_298_K_kJ_mol": {"ωB97M-V": 66.5, "PW6B95-D3(BJ)": 69.3, "PBE0-D3(BJ)": 63.7, "r²SCAN-D4": 73.2, "CCSD(T)": 68.2, "range": "9.5 kJ/mol, 14% of their mean size", "signs": "agree"}, "of_which_zero_point_kJ_mol": 6.8, "entropy_at_298_K_J_mol_K": -141.8, "parting": ["W–Cl 2.48 Å, order 0.47", "Si–H 2.17 Å, order 0.16"], "forming": ["W–H 1.73 Å, order 0.74", "Si–Cl 2.15 Å, order 0.85"], "other_bonds_between_the_two": ["W–Si 3.33 Å, order 0.13"], "charge_on_the_first_reactants_atoms_e": -0.07, "spin_on_them": 0.98, "structure_Å": "W 0.00 0.00 0.00; Cl 1.93 -0.98 0.76; Cl 0.35 0.34 -2.43; H -0.08 1.36 0.98; H -1.36 -0.82 -0.57; H -1.31 -0.13 1.03; Si -1.30 1.71 -2.54; H -2.58 1.04 -2.30; H -0.99 2.95 -1.81; H -1.21 1.15 -0.45; H -1.19 2.00 -4.00"}], "lowest_complexes_found": [{"what": "the products' complex", "enthalpy_over_the_free_reactants_at_298_K_kJ_mol": {"ωB97M-V": -17.6, "PW6B95-D3(BJ)": -24.9, "PBE0-D3(BJ)": -36.1, "r²SCAN-D4": -27.0, "range": "18.5 kJ/mol, 70% of their mean size", "signs": "agree"}, "entropy_at_298_K_J_mol_K": -149.9, "parting": ["W–Cl 3.94 Å, order 0.04", "Si–H 2.92 Å, order 0.00"], "forming": ["W–H 1.68 Å, order 0.94", "Si–Cl 2.07 Å, order 1.10"], "other_bonds_between_the_two": ["W–Si 2.61 Å, order 0.59", "W–H 1.74 Å, order 0.57", "H–Si 1.85 Å, order 0.27", "H–Si 1.86 Å, order 0.27"], "charge_on_the_first_reactants_atoms_e": -0.04, "spin_on_them": 0.97}]}], "rates": {"°C": [100, 200, 300, 400], "log10_rate_constant_cm3_per_molecule_and_s": {"ωB97M-V": [-23.2, -21.1, -19.7, -18.7], "PW6B95-D3(BJ)": [-23.6, -21.4, -19.9, -18.9], "PBE0-D3(BJ)": [-22.8, -20.8, -19.4, -18.4], "r²SCAN-D4": [-24.1, -21.8, -20.3, -19.2], "CCSD(T)": [-23.4, -21.3, -19.8, -18.8], "range": [1.3, 1.0, 0.9, 0.8]}, "ωB97M-V_log10_chance_per_collision": [-13.8, -11.7, -10.4, -9.4], "ωB97M-V_limited_at_300_°C_by": "a saddle", "ωB97M-V_tunnelling_factor_at_the_highest_saddle": [1.0, 1.0, 1.0, 1.0]}, "doubts": ["An open 5d shell has strong spin–orbit coupling, which is left out, and can move these energies by tens of kJ/mol."], "run_times": ["search over shapes, conformers and spins, with the learned potential OrbMol-v2, 4 runs (5 to 6 atoms): 12 to 18 s each on 4 vCPUs (AMD EPYC, Intel Xeon).", "ωB97X-D3(BJ) relaxations and vibrations, and single points in four functionals, in PySCF, 4 runs (6 atoms): 172 to 497 s each on 16 vCPUs (AMD EPYC, Intel Xeon).", "search for forms with the ligands in other places, with the learned potential OrbMol-v2, 2 runs (6 atoms): 26 to 32 s each on 4 vCPUs (AMD EPYC, Intel Xeon).", "ωB97X-D3(BJ) relaxations and vibrations, and single points in four functionals, in PySCF, 2 runs (5 atoms): 24 to 37 s each on 4 vCPUs (AMD EPYC).", "search for a reaction's path, with the learned potential OrbMol-v2, 2 runs (11 atoms): 182 to 315 s each on 16 vCPUs (AMD EPYC).", "ωB97X-D3(BJ) saddle search and vibrations, and single points in four functionals, in PySCF, 2 runs (11 atoms): 1,278 to 2,301 s each on 8 vCPUs (AMD EPYC).", "ωB97X-D3(BJ) relaxation of a complex, its vibrations, and single points in four functionals, in PySCF, 2 runs (11 atoms): 965 to 977 s each on 8 vCPUs (AMD EPYC).", "CCSD(T) in a triple-zeta basis, and MP2 in that and a quadruple-zeta one, in PySCF, 2 runs (11 atoms): 4,191 to 5,956 s each on 16 vCPUs (AMD EPYC).", "CCSD(T) in a triple-zeta basis, and MP2 in that and a quadruple-zeta one, in PySCF, 2 runs (6 atoms): 167 to 495 s each on 8 vCPUs (AMD EPYC).", "CCSD(T) in a triple-zeta basis, and MP2 in that and a quadruple-zeta one, in PySCF, 2 runs (5 atoms): 24 to 38 s each on 4 vCPUs (AMD EPYC)."]}